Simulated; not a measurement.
{"material": "Pm-3m RuAl(100) on F-43m GaN(100)", "family": "metals on semiconductors and insulators", "design": {"substrate": "GaN F-43m", "film": "RuAl", "fit": 1}, "method": "One abrupt interface between two stoichiometric slabs in vacuum, at 0 K, with the film strained to the substrate. Indices are on the axes of each space group's standard setting. Each crystal was relaxed beforehand in r²SCAN+rVV10 in VASP. The learned potential PET-MAD ranked its faces and endings, and with D3 chose the arrangement, and but for magnetic metals and some other magnets set the film's thinning and inner displacements and each slab's far face, which DFT holds as they are. r²SCAN+rVV10 in our DFT code (PAW, 480 eV, dipole correction) relaxed up to 6 Å on each side of the interface, and the same atoms of each slab alone, for up to three pairs of endings. The values are those of the pair with the highest work of separation less the cost of its two cuts, which is the potential's less what the bare slabs gain in DFT. Band edges are those of the unstrained bulk crystals in HSE06, plus any spin–orbit shift from r²SCAN in VASP, lined up by the atoms' potentials in each slab's middle, and followed to the interface along any field there.", "check_against_measurements": {"summary": "The barriers were compared with published measurements on 249 pairs, whatever face was measured and with a pair's two barriers related by its measured gap, and were 0.45 eV off for electrons and 0.53 for holes (root mean square), with the largest misses on wide gaps. Their differences between two substrates under one metal beat predicting none, though for electrons only narrowly without the gaps of over 5 eV, but those between two metals on one substrate didn't: they were 0.44 eV off against 0.38, though 70% of those measured at 0.2 eV or more had the right sign. The works were compared with those of 62 pairs, mostly from liquid drops on ceramics or glass and then raised by 28% (the median by which the solid metals' calculated surface energies exceed their liquids' measured surface tensions), and were 0.76 J/m² too high on average, most of all on nitrides, SiC and diamond, and their differences were worse than predicting none (1.04 against 0.54 J/m²). The dipole is unchecked. Where two metals' barriers were calculated to differ by 0.65 eV or more, the measured difference was typically a third of that, so a ranking of metals is the calculation's, and may not hold in real contacts. The 25 electron barriers that were calculated at 0.6 eV or less, with 1.5 eV or more for holes, were 0.5 eV too low on average. About a fifth of the library was added after this comparison: most of its magnets, ordered alloys and semimetals, every crystal of over 24 atoms, and those with Pr, Nd or a noble gas. Eleven electron barriers with those metals, seven of them Cr's, were then 0.77 eV off, or 0.43 without Cr on BN, which was 2.2 eV too low. Three more were stopped unfinished.", "properties": {"electron barrier": {"bar": "missed, with an error in a change of substrate of 0.63 eV, against a bar of 0.40 and 1.31 for predicting no change", "least_change_taken_as_resolved": "0.65 eV"}, "hole barrier": {"bar": "missed, with an error in a change of substrate of 0.80 eV, against a bar of 0.40 and 1.71 for predicting no change", "least_change_taken_as_resolved": "0.8 eV"}}, "failed": {"a barrier's change between two metals on one substrate": "an error of 0.44 eV, against a bar of 0.40 and 0.38 for predicting no change", "work of separation": "an error in a change of 1.04 J/m², against a bar of 0.45 and 0.54 for predicting no change"}}, "known_limit": "Against measurements of liquid metals on crystals with a gap, this method's works of separation did worse than predicting no change. They are those of ideal, clean faces, and can be many times the measured ones, above all on diamond, SiC and nitrides. Our DFT code often warns that a k-mesh, which is shifted off Γ, lacks the crystal's symmetry. For 107 bulk crystals with that warning, the HSE06 gaps were within 0.1 eV of VASP's. Its effect on the slabs is untested.", "warnings": ["Nothing tests how far the two crystals would react in time, or whether this interface could be grown. Other faces, endings or oxygen contents can give very different values."], "caution": "Some of these results are doubtful; see the notes after them.", "substrate": {"formula": "GaN", "space_group": "F-43m", "lattice_lengths_A": [4.497, 4.497, 4.497], "face": "(100)", "cells_in_the_ending": 2, "outer_planes_before_relaxing": "N, Ga₂ at 1.1 Å, N₂ at 2.2 Å", "on_the_relaxed_bare_face": "each element's outermost atom lies at a depth of 0.0 Å for N and 1.2 Å for Ga", "hse06_gap_eV": 3.0, "r2scan_rvv10_gap_without_spin_orbit_coupling_eV": 2.14, "spin_orbit_coupling_included": true, "bare_ionisation_energy_eV": 9.23, "bare_electron_affinity_eV": 6.23}, "film": {"formula": "RuAl", "space_group": "Pm-3m", "lattice_lengths_A": [2.979, 2.979, 2.979], "face": "(100)", "cells_in_the_ending": 1, "outer_planes_before_relaxing": "Ru, Al at 1.5 Å, Ru at 3.0 Å", "on_the_relaxed_bare_face": "each element's outermost atom lies at a depth of 0.0 Å for Ru and 1.5 Å for Al", "note": "The lattice lengths are the unstrained crystal's, and the bare levels the strained film's.", "bare_work_function_eV": 4.56}, "fit": "5 cells of RuAl(100) on 4 of GaN(100), with [02-1] along [01-1], in 40.4 Å² and 112 atoms; the film is strained by −4.5% and −4.5% in the plane and +5.0% along its normal", "values": {"electron_barrier_eV": 1.17, "hole_barrier_eV": 1.84, "work_of_separation_J_per_m2": 5.16, "shortest_distance_across_A": 1.93, "interface_dipole_eV": -2.83}, "standard_errors": {}, "definitions": {"electron_barrier_eV": "The substrate's conduction edge less the Fermi level.", "hole_barrier_eV": "The Fermi level less the substrate's valence edge.", "work_of_separation_J_per_m2": "The energy to part the interface into two relaxed slabs, with the film still strained.", "shortest_distance_across_A": "The shortest distance between an atom of the substrate and one of the film.", "interface_dipole_eV": "How far joining raises the film's levels against the substrate's, from where a common vacuum level puts them."}, "search": ["the learned potential PET-MAD, with D3's dispersion, relaxed 32 placings of 4 pairs of endings, and has a work of separation of 4.98 J/m² for this one", "GaN(100) is made neutral by a partly filled outer plane, and ends, before relaxing and in 2 cells of its face, in N, Ga₂ at 1.1 Å, N₂ at 2.2 Å", "RuAl ends, before relaxing and in one cell of its face, in Ru, Al at 1.5 Å, Ru at 3.0 Å"], "other_endings": ["in the same DFT with RuAl ending in Al, Ru at 1.5 Å, Al at 3.0 Å, which ranks 1.37 J/m² behind: electron barrier 0.90 eV, hole barrier 2.10 eV, dipole −4.09 eV and work of separation 3.81 J/m², with a bare work function of 3.04 eV for RuAl and Al–N nearest across (its joined cell's furthest atom, of Al, moved 0.17 Å; less sure, for states deep in a bare slab's gap)", "in the same DFT with GaN ending in Ga, N₂ at 1.1 Å, Ga₂ at 2.2 Å, which ranks 1.47 J/m² behind: electron barrier 1.22 eV, hole barrier 1.79 eV, dipole +0.91 eV and work of separation 3.32 J/m², with a bare ionisation energy of 5.44 eV for GaN and Ru–N nearest across (its joined cell's furthest atom, of Ru, moved 0.74 Å)"], "bonding": "shortest distance across 1.93 Å (Ru–N, the film's atom first); contacts within 1.17 times their covalent radii and 0.7 Å of both atoms' shortest: Ru–N 12.4 per nm² at 1.93–2.20 Å, Ru–Ga 9.9 per nm² at 2.48–2.60 Å", "structure": {"cell_A": [[0.0, 6.359, 0.0], [-6.359, 0.0, 0.0], [0.0, 0.0, 46.08]], "symbols": "N Ga Ga N N Ga Ga N N Ga Ga N N Ga Ga N N Ga Ga N N Ga Ga N N Ga Ga N N Ga Ga N N Ga Ga N N Ga Ga N N Ga Ga N N Ga Ga N N Ga Ga N N Ga Ga N N Ga Ga N N Ga Ga N N Ga Ga N N Ga Ga N Al Ru Al Ru Al Ru Al Ru Al Ru Al Ru Al Ru Al Ru Al Ru Al Ru Al Ru Al Ru Al Ru Al Ru Al Ru Al Ru Al Ru Al Ru Al Ru Al Ru", "substrate_atoms": 72, "positions_from_the_learned_potential_A": [[-0.06, 1.59, 6.97], [-3.17, 3.44, 8.18], [-6.35, 2.92, 8.18], [-4.77, 3.18, 9.29], [-1.59, 3.18, 9.29], [-4.75, 1.59, 10.42], [-4.79, 4.77, 10.42], [-0.0, 1.59, 11.53], [-6.36, 4.77, 11.54], [-3.18, 3.18, 12.66], [-0.0, 3.18, 12.66], [-4.77, 3.18, 13.78], [-1.59, 3.18, 13.78], [-1.59, 4.77, 14.91], [-1.59, 1.59, 14.91], [-0.0, 1.59, 16.03], [-0.0, 4.77, 16.03], [-3.18, 3.18, 17.16], [0.0, 3.18, 17.16], [-4.77, 3.18, 18.28], [-1.59, 3.18, 18.28], [-4.77, 1.59, 19.41], [-4.77, 4.77, 19.41], [0.0, 1.59, 20.53], [0.0, 4.77, 20.53], [-3.18, 3.18, 21.64], [-6.36, 3.18, 21.64], [-4.77, 3.19, 22.77], [-1.59, 3.19, 22.76], [-1.59, 4.75, 23.91], [-1.57, 1.61, 23.87], [-6.33, 1.62, 24.95], [-6.36, 4.8, 25.05], [-0.08, 0.09, 26.12], [-6.19, 3.19, 26.21], [-1.56, 2.84, 27.03], [-3.24, 4.77, 6.97], [-6.35, 0.26, 8.18], [-3.17, 6.1, 8.18], [-1.59, 6.36, 9.29], [-4.77, 0.0, 9.29], [-1.57, 4.77, 10.42], [-1.61, 1.59, 10.42], [-3.18, 4.77, 11.53], [-3.18, 1.59, 11.54], [-0.0, 6.36, 12.66], [-3.18, 6.36, 12.66], [-1.59, 6.36, 13.78], [-4.77, 6.36, 13.78], [-4.77, 1.59, 14.91], [-4.77, 4.77, 14.91], [-3.18, 4.77, 16.03], [-3.18, 1.59, 16.03], [0.0, 0.0, 17.16], [-3.18, 0.0, 17.16], [-1.59, 0.0, 18.28], [-4.77, 0.0, 18.28], [-1.59, 4.77, 19.41], [-1.59, 1.59, 19.41], [-3.18, 4.77, 20.53], [-3.18, 1.59, 20.53], [-0.01, 6.35, 21.64], [-3.17, 6.35, 21.64], [-1.59, 6.35, 22.78], [-4.77, 6.34, 22.75], [-4.77, 1.57, 23.84], [-4.78, 4.78, 23.89], [-3.2, 4.74, 25.05], [-3.18, 1.57, 24.95], [-3.34, 3.1, 26.16], [-3.12, 0.02, 26.09], [-4.79, 0.38, 27.26], [-4.12, 4.42, 39.11], [-6.02, 5.05, 37.71], [-4.12, 4.41, 36.15], [-6.02, 5.05, 34.62], [-4.1, 4.41, 33.08], [-6.01, 5.04, 31.55], [-4.2, 4.35, 29.97], [-5.97, 5.29, 28.35], [-1.57, 5.69, 39.11], [-3.48, 6.32, 37.71], [-1.57, 5.68, 36.15], [-3.48, 6.32, 34.62], [-1.57, 5.69, 33.07], [-3.47, 6.31, 31.51], [-1.45, 5.72, 30.05], [-3.43, 6.22, 28.53], [-2.84, 1.87, 39.11], [-4.75, 2.5, 37.71], [-2.84, 1.87, 36.15], [-4.75, 2.5, 34.62], [-2.86, 1.87, 33.07], [-4.77, 2.49, 31.51], [-2.89, 1.9, 29.96], [-4.79, 2.32, 28.19], [-0.3, 3.14, 39.11], [-2.21, 3.78, 37.71], [-0.3, 3.14, 36.15], [-2.21, 3.78, 34.62], [-0.31, 3.15, 33.09], [-2.21, 3.78, 31.5], [-0.26, 3.14, 29.88], [-2.2, 3.91, 28.48], [-5.39, 0.6, 39.11], [-0.94, 1.23, 37.71], [-5.39, 0.6, 36.15], [-0.94, 1.23, 34.62], [-5.39, 0.59, 33.07], [-0.95, 1.27, 31.53], [-5.43, 0.63, 30.03], [-1.17, 1.33, 28.22]], "relaxed_positions_A": [[-0.06, 1.59, 6.97], [-3.17, 3.44, 8.18], [-6.35, 2.92, 8.18], [-4.77, 3.18, 9.29], [-1.59, 3.18, 9.29], [-4.75, 1.59, 10.42], [-4.79, 4.77, 10.42], [-0.0, 1.59, 11.53], [-6.36, 4.77, 11.54], [-3.18, 3.18, 12.66], [0.0, 3.18, 12.66], [-4.77, 3.18, 13.78], [-1.59, 3.18, 13.78], [-1.59, 4.77, 14.91], [-1.59, 1.59, 14.91], [0.0, 1.59, 16.03], [0.0, 4.77, 16.03], [-3.18, 3.18, 17.16], [0.0, 3.18, 17.16], [-4.77, 3.18, 18.28], [-1.59, 3.18, 18.28], [-4.77, 1.59, 19.41], [-4.77, 4.77, 19.41], [0.0, 1.59, 20.53], [0.0, 4.77, 20.53], [-3.18, 3.19, 21.65], [-6.36, 3.18, 21.65], [-4.77, 3.19, 22.77], [-1.59, 3.19, 22.77], [-1.58, 4.75, 23.93], [-1.57, 1.61, 23.88], [-6.34, 1.63, 24.97], [-6.35, 4.8, 25.06], [-0.09, 0.1, 26.14], [-6.18, 3.19, 26.23], [-1.56, 2.88, 27.06], [-3.24, 4.77, 6.97], [-6.35, 0.26, 8.18], [-3.17, 6.1, 8.18], [-1.59, 6.36, 9.29], [-4.77, 0.0, 9.29], [-1.57, 4.77, 10.42], [-1.61, 1.59, 10.42], [-3.18, 4.77, 11.53], [-3.18, 1.59, 11.54], [0.0, 6.36, 12.66], [-3.18, 6.36, 12.66], [-1.59, 6.36, 13.78], [-4.77, 6.36, 13.78], [-4.77, 1.59, 14.91], [-4.77, 4.77, 14.91], [-3.18, 4.77, 16.03], [-3.18, 1.59, 16.03], [0.0, 0.0, 17.16], [-3.18, 0.0, 17.16], [-1.59, 0.0, 18.28], [-4.77, 0.0, 18.28], [-1.59, 4.77, 19.41], [-1.59, 1.59, 19.41], [-3.18, 4.77, 20.53], [-3.18, 1.59, 20.53], [-0.01, 6.35, 21.65], [-3.17, 6.35, 21.65], [-1.59, 6.35, 22.79], [-4.77, 6.34, 22.75], [-4.77, 1.57, 23.85], [-4.77, 4.78, 23.9], [-3.19, 4.74, 25.05], [-3.18, 1.57, 24.96], [-3.35, 3.1, 26.18], [-3.11, 0.02, 26.1], [-4.79, 0.37, 27.29], [-4.14, 4.42, 39.12], [-6.04, 5.05, 37.72], [-4.14, 4.41, 36.16], [-6.04, 5.05, 34.63], [-4.11, 4.41, 33.08], [-6.04, 5.03, 31.57], [-4.24, 4.34, 30.02], [-6.01, 5.28, 28.4], [-1.59, 5.69, 39.12], [-3.5, 6.32, 37.72], [-1.59, 5.69, 36.16], [-3.5, 6.32, 34.63], [-1.6, 5.69, 33.08], [-3.49, 6.3, 31.52], [-1.47, 5.73, 30.09], [-3.44, 6.17, 28.54], [-2.87, 1.87, 39.12], [-4.77, 2.51, 37.72], [-2.86, 1.87, 36.16], [-4.77, 2.51, 34.63], [-2.88, 1.87, 33.08], [-4.79, 2.49, 31.53], [-2.91, 1.88, 29.98], [-4.78, 2.35, 28.21], [-0.32, 3.15, 39.12], [-2.23, 3.78, 37.72], [-0.32, 3.14, 36.16], [-2.23, 3.78, 34.63], [-0.32, 3.15, 33.11], [-2.21, 3.76, 31.49], [-0.27, 3.14, 29.86], [-2.24, 3.95, 28.51], [-5.41, 0.6, 39.12], [-0.96, 1.24, 37.72], [-5.41, 0.6, 36.16], [-0.96, 1.23, 34.63], [-5.41, 0.59, 33.08], [-0.97, 1.29, 31.55], [-5.45, 0.63, 30.04], [-1.22, 1.33, 28.24]], "largest_force_eV_per_A": 0.027}, "notes_on_the_results": {"warnings": ["The slab of GaN carries a field, by which its levels are put 0.23 eV higher at the interface than in its middle. The values are less sure for that.", "Alone, the slab of GaN has states deep in its gap, as a face that isn't fully reconstructed does. Its bare levels, the dipole and the work may therefore be far from a real surface's, and so may the line-up where the crystals hardly bond."]}, "run_times": ["structure search with the learned potential PET-MAD and D3 (112 atoms): 239 s on 16 vCPUs (AMD EPYC).", "r²SCAN+rVV10 potentials and edges of a bulk crystal in our DFT code (2 atoms): 6 s on 16 vCPUs (AMD EPYC).", "HSE06 band edges of a bulk crystal in our DFT code (2 atoms): 4 s on 16 vCPUs (AMD EPYC).", "r²SCAN+rVV10 relaxation of a slab in our DFT code, 7 runs (40 to 112 atoms): 59 to 889 s each on 16 vCPUs (AMD EPYC, Intel Xeon).", "r²SCAN+rVV10 single point of a slab in our DFT code, 7 runs (40 to 112 atoms): 57 to 547 s each on 16 vCPUs (AMD EPYC, Intel Xeon)."]}